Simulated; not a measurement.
{"property": "segregation of a dopant, solute or vacancy to a planar fault", "host": "WSi2", "host_structure": "C11b", "fault": "stacking fault on (1 1 0), with a shift of 1/4[1 -1 1]", "guest": "Sb on a site of Si", "series": ["Guests on sites of Si at the stacking fault on (1 1 0), with a shift of 1/4[1 -1 1] in C11b WSi2"], "definition": "A segregation energy is that of the cell with the guest at a site, less that with it at the reference, 12.5 Å from the fault's middle. A negative one means that the fault binds the guest.", "method": "r²SCAN, with plane waves and PAW, in a fixed periodic cell of 132 sites, in which the faults lie 25 Å apart and the guest 9.0 Å from its images. The learned potential PET-MAD, which knows no charge, relaxed 15 starts, with the guest or its neighbours pushed off each site. r²SCAN relaxed every atom, from each ideal site, keeping each start's symmetry. The plane waves faded out smoothly about a cutoff of 330 eV, with Gaussian smearing of 0.2 eV, and energies are taken to zero width. It was relaxed on 3×3×1 k-points, and its energy is on 8×8×2. The DFT code's search for lower electronic states ran on each final structure, on the coarser mesh, and included magnetic ones. PBEsol and RPBE repeated the main sites as single points on r²SCAN's structures, at 330 and 330 eV. The structures were scaled by 0.999 for PBEsol and 1.011 for RPBE, which brings the pure host to that functional's own volume. There is no spin–orbit coupling, and no vibration or temperature. Neighbours are listed out to 3.15 Å, or to 1.22 times the nearest one's distance if that is more.", "known_errors": "These segregation energies haven't been checked against measurements. Wider or longer cells, or denser k-meshes, moved the energies of ten substitutional solutes in nonmagnetic elemental metals by 0.005 eV (5%) on average, and at most by 0.02. Larger cells weren't tried in compounds. A search with three times the starts and no symmetry changed one of 13 cases drawn at random, none of them an interstitial, by over 0.01 eV. That was Ni in TiN, by 0.06, which can leave its site in several directions. A metal's expansion is an estimate, corrected by the finer mesh's stress and a guessed stiffness, and can differ by 0.05 Å from its relaxed structure's.", "segregation_energy_on_the_site_nearest_the_fault's_middle_eV": {"r2SCAN": 0.318, "PBEsol": 0.286, "RPBE": 0.278}, "agreement": "The methods agree on the sign. They span 0.04, or 14% of their mean size.", "lowest_site_near_the_fault": {"height_ang": -5.65, "segregation_energy_eV": {"r2SCAN": 0.04, "PBEsol": 0.035, "RPBE": 0.03}}, "sites": [{"height_ang": 1.11, "segregation_energy_eV": {"r2SCAN": 0.318, "PBEsol": 0.286, "RPBE": 0.278}, "r2SCAN": {"without_the_guest": {"neighbours_ang": "2 Si at 2.577, 2 W at 2.591, 2 W at 2.609, 1 Si at 2.612, 1 Si at 2.622, 1 Si at 2.634, 1 W at 2.636", "bader_charge_e": -0.04}, "neighbours_ang": "1 W at 2.645, 1 W at 2.653, 1 W at 2.666, 1 Si at 2.676, 1 W at 2.678, 1 W at 2.696, 1 Si at 2.705, 1 Si at 2.711, 1 Si at 2.716, 1 Si at 2.727, 1 Si at 3.195, 2 Si at 3.208", "move_off_the_site_ang": 0.02, "bader_charge_e": -0.05, "segregation_on_the_coarser_mesh_eV": 0.303}}, {"height_ang": -3.38, "segregation_energy_eV": {"r2SCAN": 0.119, "PBEsol": 0.106, "RPBE": 0.099}, "r2SCAN": {"without_the_guest": {"neighbours_ang": "1 Si at 2.577, 2 W at 2.603, 3 W at 2.612, 1 Si at 2.612, 1 Si at 2.625, 2 Si at 2.632", "bader_charge_e": -0.04}, "neighbours_ang": "1 W at 2.637, 3 W at 2.679, 1 W at 2.683, 1 Si at 2.687, 2 Si at 2.704, 1 Si at 2.722, 1 Si at 2.727", "move_off_the_site_ang": 0.04, "bader_charge_e": -0.05, "segregation_on_the_coarser_mesh_eV": 0.114}}, {"height_ang": -5.65, "segregation_energy_eV": {"r2SCAN": 0.04, "PBEsol": 0.035, "RPBE": 0.03}, "r2SCAN": {"without_the_guest": {"neighbours_ang": "1 Si at 2.570, 3 W at 2.608, 2 W at 2.617, 4 Si at 2.631", "bader_charge_e": -0.03}, "neighbours_ang": "1 W at 2.640, 2 W at 2.675, 1 Si at 2.678, 1 W at 2.683, 1 W at 2.693, 2 Si at 2.710, 2 Si at 2.721", "move_off_the_site_ang": 0.04, "bader_charge_e": -0.03, "segregation_on_the_coarser_mesh_eV": 0.036}}, {"height_ang": -10.19, "segregation_energy_eV": {"r2SCAN": 0.004}, "r2SCAN": {"without_the_guest": {"neighbours_ang": "1 Si at 2.577, 5 W at 2.612, 4 Si at 2.629", "bader_charge_e": -0.04}, "neighbours_ang": "1 W at 2.638, 2 W at 2.676, 1 Si at 2.683, 2 W at 2.686, 2 Si at 2.707, 2 Si at 2.721", "move_off_the_site_ang": 0.04, "bader_charge_e": -0.04, "segregation_on_the_coarser_mesh_eV": 0.002}}, {"height_ang": 12.46, "role": "the reference", "stands_at_eV": 0.0, "r2SCAN": {"without_the_guest": {"neighbours_ang": "1 Si at 2.577, 5 W at 2.612, 4 Si at 2.628", "bader_charge_e": -0.04}, "neighbours_ang": "1 W at 2.638, 2 W at 2.676, 1 Si at 2.682, 2 W at 2.686, 2 Si at 2.707, 2 Si at 2.721", "move_off_the_site_ang": 0.04, "bader_charge_e": -0.04}}], "relaxation_volume_at_the_reference_from_the_cell's_pressure_r2SCAN_ang3": 9.5, "clean_fault_r2SCAN": {"energy_mJ_per_m2": 518, "expansion_along_the_normal_ang": -0.06, "volume_for_each_site_ang3": 13.38}, "perfect_crystal_r2SCAN": {"space_group": "I4/mmm (139)", "unstrained_cell_to_which_the_indices_refer": {"a_ang": 3.211, "b_ang": 3.211, "c_ang": 7.804, "alpha": 90.0, "beta": 90.0, "gamma": 90.0}, "bulk_modulus_at_fixed_shape_and_sites_GPa": 237}, "structures_r2SCAN": {"about": "The atoms are those nearest the guest, in Å from it, with z along the fault's normal.", "cell_ang": [[9.029, 0.0, 0.0], [4.46, 7.85, 0.0], [-2.257, 0.0, 24.918]], "at_a_height_of_1.11_ang": ["Sb 0.000 0.000 0.000", "W 2.274 1.350 -0.001", "W 0.000 -2.653 0.001", "W -0.034 1.363 -2.292", "Si 2.317 -1.338 -0.002", "W -1.179 -0.654 2.314", "W -2.333 1.350 0.001", "Si -2.365 -1.312 0.011", "Si -0.028 -1.340 -2.357", "Si 1.140 0.693 2.365", "Si -0.074 2.726 -0.021", "Si 2.260 0.015 -2.258", "Si -2.275 0.018 -2.260", "Si 1.108 -1.965 2.284", "Si -1.189 1.983 2.283", "W -2.260 -2.591 -2.245", "W 3.360 -0.638 2.272", "W 2.252 -2.593 -2.259", "Si 2.204 2.652 -2.258", "W 1.077 3.283 2.255", "Si -1.124 -3.259 2.278", "Si -3.414 0.675 2.282", "Si -2.318 2.653 -2.260", "Si 4.495 0.031 -0.004", "Si 3.345 1.981 2.278", "Si -2.224 -3.925 -0.006", "Si 2.252 -3.917 -0.004", "Si -3.418 -1.956 2.291", "Si -0.043 0.007 4.569", "W 1.110 -0.630 -4.518"], "at_the_reference": ["Sb 0.000 0.000 0.000", "W 2.280 1.327 0.000", "W -0.003 -2.676 0.000", "W -2.328 1.320 0.000", "Si -2.318 -1.349 0.000", "W -1.167 -0.679 2.322", "W -1.167 -0.680 -2.322", "Si -0.038 2.707 0.000", "Si 2.335 -1.370 0.000", "Si 1.148 0.668 -2.374", "Si 1.148 0.668 2.374", "Si -1.183 1.951 2.293", "Si -1.183 1.951 -2.293", "Si 1.113 -1.993 2.293", "Si 1.113 -1.993 -2.293", "W 1.084 3.256 2.277", "W 1.084 3.256 -2.276", "W 3.367 -0.667 2.277", "W 3.367 -0.667 -2.276", "Si -1.119 -3.283 2.287", "Si -1.119 -3.283 -2.286", "Si -3.407 0.648 2.287", "Si -3.407 0.648 -2.286", "Si 2.214 3.897 0.000", "Si 4.482 0.000 0.000", "Si 3.352 1.950 2.280", "Si 3.352 1.951 -2.280", "Si -3.407 -1.983 2.294", "Si -3.407 -1.983 -2.294", "Si -0.036 -0.021 4.573"]}, "run_times": ["r²SCAN relaxation of the perfect crystal, in the DFT code (3 atoms): 45 s on 8 vCPUs (AMD EPYC).", "a search of a boundary's structures on the learned potential PET-MAD (33 atoms): 40 s on 16 vCPUs (Intel Xeon).", "r²SCAN relaxation of a fault, with single points of it and of the perfect crystal, in the DFT code (33 atoms): 418 s on 16 vCPUs (AMD EPYC).", "a search of a guest's sites and forms on the learned potential PET-MAD (132 atoms): 42 s on 16 vCPUs (AMD EPYC).", "r²SCAN runs of the wide cell without a guest, in the DFT code, 2 runs (132 atoms): 252 to 317 s each on 16 vCPUs (AMD EPYC, Intel Xeon).", "r²SCAN relaxation and single point of a guest at one site, in the DFT code, 5 runs (132 atoms): 582 to 1,204 s each on 16 vCPUs (AMD EPYC, Intel Xeon, Intel Xeon Platinum 8375C).", "PBEsol search for the perfect crystal's volume, in the DFT code (3 atoms): 11 s on 8 vCPUs (AMD EPYC).", "PBEsol single points on r²SCAN's structures, in the DFT code, 4 runs (132 atoms): 312 to 497 s each on 16 vCPUs (AMD EPYC, Intel Xeon).", "RPBE search for the perfect crystal's volume, in the DFT code (3 atoms): 21 s on 8 vCPUs (AMD EPYC).", "RPBE single points on r²SCAN's structures, in the DFT code, 4 runs (132 atoms): 356 to 673 s each on 16 vCPUs (AMD EPYC, Intel Xeon, Intel Xeon 6975P-C, Intel Xeon Platinum 8488C)."]}